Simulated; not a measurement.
{"material": "Pnma Ba₃GeO(010) on P6₃/mmc TlInS₂(10-10)", "family": "junctions of semiconductors and insulators", "design": {"substrate": "TlInS2", "film": "Ba3GeO", "fit": 1}, "method": "One abrupt interface between two stoichiometric slabs in vacuum, at 0 K, with the film strained to the substrate. Indices are on the axes of each space group's standard setting. Each crystal was relaxed beforehand in r²SCAN+rVV10 in VASP. The learned potential PET-MAD ranked its faces and endings, and with D3 chose the arrangement, and but for magnetic metals and some other magnets set the film's thinning and inner displacements and each slab's far face, which DFT holds as they are. r²SCAN+rVV10 in our DFT code (PAW, 480 eV, dipole correction) relaxed up to 6 Å on each side of the interface, and the same atoms of each slab alone, for up to three pairs of endings. The values are those of the pair with the highest work of separation less the cost of its two cuts, which is the potential's less what the bare slabs gain in DFT. Band edges are those of the unstrained bulk crystals in HSE06, plus any spin–orbit shift from r²SCAN in VASP, lined up by the atoms' potentials in each slab's middle, and followed to the interface along any field there.", "check_against_measurements": {"summary": "The valence offsets were compared with published measurements on 103 pairs, whatever face was measured, and the conduction offsets on 40, many of them derived from measured gaps. They were 0.91 and 0.93 eV off (root mean square). Half of the valence offsets were within 0.38 eV, but 19 missed by over 1 eV, and the worst by 3.9 eV. Sorted afterwards, those with a face that is said to be made neutral by a partly filled plane, or with a warning of a field, did no better than predicting no change, and those with a gap of over 6 eV were about 1.2 eV off. The work and the dipole are unchecked. About a fifth of the library was added after this comparison: most of its magnets, ordered alloys and semimetals, every crystal of over 24 atoms, and those with Pr, Nd or a noble gas.", "properties": {"valence offset": {"bar": "missed, with a mean error in a change of 0.92 eV, against a bar of 0.35 and 1.76 for predicting no change", "least_change_taken_as_resolved": "0.95 eV"}, "conduction offset": {"bar": "missed, with a mean error in a change of 0.70 eV, against a bar of 0.35 and 1.42 for predicting no change", "least_change_taken_as_resolved": "0.95 eV"}}}, "warnings": ["Spin–orbit coupling may close or invert TlInS₂'s gap, which these edges don't allow for, so they may be out by a few tenths of an eV.", "Nothing tests how far the two crystals would react in time, or whether this interface could be grown. Other faces, endings or oxygen contents can give very different values."], "caution": "Some of these results are doubtful; see the notes after them.", "substrate": {"formula": "TlInS2", "space_group": "P6_3/mmc", "lattice_lengths_A": [3.842, 3.842, 14.867], "face": "(10-10)", "cells_in_the_ending": 1, "outer_planes_before_relaxing": "Tl, S₂ at 1.1 Å, In₂ at 2.2 Å", "on_the_relaxed_bare_face": "each element's outermost atom lies at a depth of 0.0 Å for Tl, 1.2 Å for S and 2.5 Å for In", "hse06_gap_eV": 0.78, "r2scan_rvv10_gap_without_spin_orbit_coupling_eV": 0.55, "spin_orbit_coupling_included": true, "bare_ionisation_energy_eV": 4.68, "bare_electron_affinity_eV": 3.9}, "film": {"formula": "Ba3GeO", "space_group": "Pnma", "lattice_lengths_A": [7.586, 10.701, 7.507], "face": "(010)", "cells_in_the_ending": 1, "outer_planes_before_relaxing": "O, Ba₂ at 0.4 Å, Ba₂Ge₂ at 2.7 Å (the cut goes through a plane of O₂, and leaves it partly filled, with O)", "on_the_relaxed_bare_face": "each element's outermost atom lies at a depth of 0.0 Å for O, 0.1 Å for Ba and 2.4 Å for Ge", "note": "The lattice lengths are the unstrained crystal's, and the bare levels the strained film's.", "hse06_gap_eV": 0.58, "r2scan_rvv10_gap_without_spin_orbit_coupling_eV": 0.47, "spin_orbit_coupling_included": true, "bare_ionisation_energy_eV": 1.95, "bare_electron_affinity_eV": 1.37}, "fit": "2 cells of Ba₃GeO(010) on 2 of TlInS₂(10-10), with [100] along [1-210], in 114.2 Å² and 212 atoms; the film is strained by +1.3% and −1.0% in the plane and +0.0% along its normal", "values": {"valence_offset_eV": 1.03, "conduction_offset_eV": 0.83, "work_of_separation_J_per_m2": 1.06, "shortest_distance_across_A": 2.34, "interface_dipole_eV": -1.71, "alignment": "a broken gap (type III), with the lower conduction edge in TlInS₂ and the higher valence edge in Ba₃GeO"}, "standard_errors": {"valence_offset_eV": 0.2, "conduction_offset_eV": 0.2, "interface_dipole_eV": 0.2}, "definitions": {"valence_offset_eV": "The film's valence edge less the substrate's.", "conduction_offset_eV": "The film's conduction edge less the substrate's.", "work_of_separation_J_per_m2": "The energy to part the interface into two relaxed slabs, with the film still strained.", "shortest_distance_across_A": "The shortest distance between an atom of the substrate and one of the film.", "interface_dipole_eV": "How far joining raises the film's levels against the substrate's, from where a common vacuum level puts them.", "standard_errors": "Rough allowances for tied endings, a field in a slab, charge in r²SCAN's bands or a semimetal's gap on the k-mesh. They aren't statistical, and leave out the method's own error."}, "search": ["the learned potential PET-MAD, with D3's dispersion, relaxed 30 placings of 2 pairs of endings, and has a work of separation of 1.04 J/m² for this one", "TlInS₂ ends, before relaxing and in one cell of its face, in Tl, S₂ at 1.1 Å, In₂ at 2.2 Å", "Ba₃GeO ends, before relaxing and in one cell of its face, in O, Ba₂ at 0.4 Å, Ba₂Ge₂ at 2.7 Å (the cut goes through a plane of O₂, and leaves it partly filled, with O)"], "other_endings": ["in the same DFT with TlInS₂ ending in S, In at 1.1 Å, TlS at 2.2 Å (the cut goes through a plane of TlS₂, and leaves it partly filled, with S), which ranks 0.15 J/m² behind: valence offset +1.09 eV, conduction offset +0.89 eV, dipole −2.63 eV and work of separation 0.98 J/m², with a bare ionisation energy of 5.67 eV for TlInS₂ and O–Tl nearest across (its joined cell's furthest atom, of In, moved 2.64 Å; less sure, for a field in a slab, charge in r²SCAN's own bands, a rearranged joined cell and the start of a reaction or of mixing)"], "bonding": "shortest distance across 2.34 Å (O–Tl, the film's atom first); contacts within 1.17 times their covalent radii and 0.7 Å of both atoms' shortest: O–Tl 0.9 per nm² at 2.34 Å, Ge–Tl 0.9 per nm² at 2.75 Å, Ba–S 11.4 per nm² at 3.02–3.52 Å, Ba–Tl 0.9 per nm² at 3.29 Å", "structure": {"cell_A": [[7.684, 0.0, 0.0], [0.0, 14.867, 0.0], [0.0, 0.0, 64.8]], "symbols": "Tl S S In In Tl S S Tl S S In In Tl S S Tl S S In In Tl S S Tl S S In In Tl S S Tl S S In In Tl S S Tl S S In In Tl S S Tl S S In In S S Tl Tl S S In In Tl S S Tl S S In In Tl S S Tl S S In In Tl S S Tl S S In In Tl S S Tl S S In In Tl S S Tl S S In In Tl S S Tl S S In In S S Tl O Ba Ba Ba Ba Ge Ge Ba Ba O O Ba Ba Ba Ba Ge Ge Ba Ba O O Ba Ba Ba Ba Ge Ge Ba Ba O O Ba Ba Ba Ba Ge Ge Ba Ba O O Ba Ba Ba Ba Ge Ge Ba Ba O O Ba Ba Ba Ba Ge Ge Ba Ba O O Ba Ba Ba Ba Ge Ge Ba Ba O O Ba Ba Ba Ba Ge Ge Ba Ba O O Ba Ba Ba Ba Ge Ge Ba Ba O O Ba Ba Ba Ba Ge Ge Ba Ba O", "substrate_atoms": 112, "positions_from_the_learned_potential_A": [[3.85, 11.16, 6.79], [1.93, 8.94, 8.04], [1.92, 13.36, 8.04], [3.84, 14.52, 9.34], [3.85, 7.78, 9.34], [1.92, 11.15, 10.31], [1.92, 6.17, 10.18], [1.92, 1.26, 10.18], [3.85, 3.72, 11.1], [3.84, 8.96, 11.57], [3.84, 13.34, 11.56], [1.92, 0.03, 12.55], [1.92, 7.41, 12.55], [3.84, 11.15, 13.64], [3.84, 5.99, 13.64], [3.84, 1.44, 13.64], [1.92, 3.72, 14.75], [1.92, 8.88, 14.75], [1.92, 13.42, 14.75], [3.84, 0.0, 15.86], [3.84, 7.43, 15.86], [1.92, 11.15, 16.97], [1.92, 5.99, 16.97], [1.92, 1.44, 16.97], [0.0, 3.72, 18.08], [0.0, 8.88, 18.08], [0.0, 13.42, 18.08], [1.92, 0.0, 19.19], [1.92, 7.43, 19.19], [3.84, 11.15, 20.3], [3.84, 5.99, 20.3], [3.84, 1.44, 20.3], [1.92, 3.72, 21.4], [1.92, 8.88, 21.4], [1.92, 13.42, 21.4], [3.84, 0.0, 22.51], [3.84, 7.43, 22.51], [1.92, 11.15, 23.62], [1.92, 5.99, 23.62], [1.92, 1.44, 23.62], [0.0, 3.72, 24.73], [0.0, 8.88, 24.73], [0.0, 13.42, 24.73], [1.86, 0.0, 25.78], [1.91, 7.44, 25.76], [3.86, 11.22, 26.96], [3.76, 6.06, 27.02], [3.81, 1.42, 26.95], [1.7, 3.59, 27.98], [1.91, 9.06, 28.29], [1.91, 13.36, 28.01], [0.19, 14.59, 29.57], [7.52, 7.57, 29.12], [1.32, 6.84, 31.02], [0.51, 12.78, 31.37], [1.44, 1.73, 31.43], [0.01, 11.16, 6.79], [5.77, 8.94, 8.04], [5.77, 13.36, 8.04], [0.0, 14.52, 9.34], [0.0, 7.78, 9.34], [5.77, 11.15, 10.31], [5.76, 6.17, 10.18], [5.76, 1.26, 10.18], [0.01, 3.72, 11.1], [0.0, 8.96, 11.57], [7.68, 13.34, 11.56], [5.76, 0.03, 12.55], [5.77, 7.41, 12.55], [7.68, 11.15, 13.64], [7.68, 5.99, 13.64], [7.68, 1.44, 13.64], [5.76, 3.72, 14.75], [5.76, 8.88, 14.75], [5.76, 13.42, 14.75], [7.68, 0.0, 15.86], [7.68, 7.43, 15.86], [5.76, 11.15, 16.97], [5.76, 5.99, 16.97], [5.76, 1.44, 16.97], [3.84, 3.72, 18.08], [3.84, 8.88, 18.08], [3.84, 13.42, 18.08], [5.76, 0.0, 19.19], [5.76, 7.43, 19.19], [7.68, 11.15, 20.3], [7.68, 5.99, 20.3], [7.68, 1.44, 20.3], [5.76, 3.72, 21.4], [5.76, 8.88, 21.4], [5.76, 13.42, 21.4], [7.68, 0.0, 22.51], [7.68, 7.43, 22.51], [5.76, 11.15, 23.62], [5.76, 5.99, 23.62], [5.76, 1.44, 23.62], [3.84, 3.72, 24.73], [3.84, 8.88, 24.73], [3.84, 13.42, 24.73], [5.81, 0.0, 25.76], [5.75, 7.46, 25.78], [0.04, 11.19, 26.95], [7.68, 6.12, 27.07], [7.66, 1.34, 26.99], [5.8, 3.63, 27.55], [5.8, 9.07, 27.98], [5.88, 13.33, 28.3], [3.85, 14.61, 28.81], [3.87, 7.67, 28.94], [5.42, 6.88, 30.67], [3.79, 0.22, 31.22], [4.05, 2.85, 30.05], [4.79, 2.66, 58.01], [6.48, 4.22, 57.85], [2.76, 3.69, 57.95], [1.25, 14.07, 55.68], [5.07, 1.45, 55.86], [4.52, 5.69, 55.69], [0.77, 2.4, 55.62], [2.73, 3.83, 53.45], [6.53, 4.35, 53.48], [1.07, 13.49, 53.13], [4.91, 2.21, 53.03], [7.12, 0.69, 52.64], [3.28, 0.14, 52.64], [0.94, 5.47, 50.37], [4.81, 2.8, 50.36], [5.2, 13.5, 50.36], [1.33, 2.19, 50.37], [3.28, 0.14, 48.09], [7.12, 0.69, 48.08], [4.92, 2.28, 47.69], [1.07, 13.42, 47.69], [6.55, 4.41, 47.28], [2.71, 3.86, 47.29], [1.21, 13.95, 45.01], [5.03, 1.76, 45.01], [4.63, 5.93, 45.02], [0.82, 2.36, 45.01], [2.71, 3.87, 42.73], [6.55, 4.41, 42.75], [1.07, 13.42, 42.34], [4.92, 2.28, 42.34], [7.12, 0.69, 41.94], [3.28, 0.14, 41.93], [0.94, 5.47, 39.66], [4.81, 2.8, 39.66], [5.2, 13.5, 39.66], [1.33, 2.19, 39.66], [3.28, 0.14, 37.39], [7.12, 0.69, 37.38], [4.98, 2.31, 37.08], [1.11, 13.47, 37.07], [6.8, 4.19, 36.59], [2.91, 3.94, 36.54], [1.39, 13.81, 34.04], [5.07, 1.73, 33.82], [5.0, 6.1, 35.01], [1.17, 2.53, 34.07], [3.51, 5.19, 32.46], [7.13, 4.31, 31.24], [5.08, 3.4, 32.04], [4.79, 10.09, 58.01], [6.48, 11.66, 57.85], [2.76, 11.12, 57.95], [1.25, 6.64, 55.68], [5.07, 8.88, 55.86], [4.52, 13.12, 55.69], [0.77, 9.84, 55.62], [2.73, 11.27, 53.45], [6.53, 11.78, 53.48], [1.07, 6.05, 53.13], [4.91, 9.64, 53.03], [7.12, 8.12, 52.64], [3.28, 7.58, 52.64], [0.94, 12.91, 50.37], [4.81, 10.23, 50.36], [5.2, 6.06, 50.36], [1.33, 9.63, 50.37], [3.28, 7.57, 48.09], [7.12, 8.12, 48.08], [4.92, 9.71, 47.69], [1.07, 5.99, 47.69], [6.55, 11.84, 47.28], [2.71, 11.3, 47.29], [1.21, 6.51, 45.01], [5.03, 9.19, 45.01], [4.63, 13.36, 45.02], [0.82, 9.79, 45.01], [2.71, 11.3, 42.73], [6.55, 11.85, 42.75], [1.07, 5.99, 42.34], [4.92, 9.71, 42.34], [7.12, 8.12, 41.94], [3.28, 7.58, 41.93], [0.94, 12.91, 39.66], [4.81, 10.23, 39.66], [5.2, 6.06, 39.66], [1.33, 9.63, 39.66], [3.28, 7.57, 37.39], [7.12, 8.12, 37.38], [4.94, 9.74, 37.14], [1.11, 5.95, 37.02], [6.71, 11.74, 36.58], [2.86, 11.33, 36.67], [0.63, 6.68, 34.27], [4.92, 9.26, 33.89], [4.76, 13.46, 34.81], [0.92, 9.76, 34.68], [1.79, 10.02, 31.46], [5.21, 12.36, 31.62], [4.07, 10.3, 31.92]], "relaxed_positions_A": [[3.85, 11.16, 6.79], [1.93, 8.94, 8.04], [1.92, 13.36, 8.04], [3.84, 14.52, 9.34], [3.85, 7.78, 9.34], [1.92, 11.15, 10.31], [1.92, 6.17, 10.18], [1.92, 1.26, 10.18], [3.85, 3.72, 11.1], [3.84, 8.96, 11.57], [3.84, 13.34, 11.56], [1.92, 0.03, 12.55], [1.92, 7.41, 12.55], [3.84, 11.15, 13.64], [3.84, 5.99, 13.64], [3.84, 1.44, 13.64], [1.92, 3.72, 14.75], [1.92, 8.88, 14.75], [1.92, 13.42, 14.75], [3.84, 0.0, 15.86], [3.84, 7.43, 15.86], [1.92, 11.15, 16.97], [1.92, 5.99, 16.97], [1.92, 1.44, 16.97], [0.0, 3.72, 18.08], [0.0, 8.88, 18.08], [0.0, 13.42, 18.08], [1.92, 0.0, 19.19], [1.92, 7.43, 19.19], [3.84, 11.15, 20.3], [3.84, 5.99, 20.3], [3.84, 1.44, 20.3], [1.92, 3.72, 21.4], [1.92, 8.88, 21.4], [1.92, 13.42, 21.4], [3.84, 0.0, 22.51], [3.84, 7.43, 22.51], [1.92, 11.15, 23.62], [1.92, 5.99, 23.62], [1.92, 1.44, 23.62], [0.0, 3.72, 24.73], [0.0, 8.88, 24.73], [0.0, 13.42, 24.73], [1.86, -0.01, 25.8], [1.91, 7.46, 25.79], [3.85, 11.21, 26.93], [3.77, 6.06, 27.02], [3.8, 1.43, 26.93], [1.78, 3.61, 27.87], [1.91, 9.07, 28.23], [1.91, 13.38, 28.03], [0.18, 14.63, 29.57], [7.53, 7.58, 29.07], [1.48, 6.77, 30.83], [0.5, 12.76, 31.32], [1.51, 1.64, 31.54], [0.01, 11.16, 6.79], [5.77, 8.94, 8.04], [5.77, 13.36, 8.04], [0.0, 14.52, 9.34], [0.0, 7.78, 9.34], [5.77, 11.15, 10.31], [5.76, 6.17, 10.18], [5.76, 1.26, 10.18], [0.01, 3.72, 11.1], [0.0, 8.96, 11.57], [7.68, 13.34, 11.56], [5.76, 0.03, 12.55], [5.77, 7.41, 12.55], [7.68, 11.15, 13.64], [7.68, 5.99, 13.64], [7.68, 1.44, 13.64], [5.76, 3.72, 14.75], [5.76, 8.88, 14.75], [5.76, 13.42, 14.75], [7.68, 0.0, 15.86], [7.68, 7.43, 15.86], [5.76, 11.15, 16.97], [5.76, 5.99, 16.97], [5.76, 1.44, 16.97], [3.84, 3.72, 18.08], [3.84, 8.88, 18.08], [3.84, 13.42, 18.08], [5.76, 0.0, 19.19], [5.76, 7.43, 19.19], [7.68, 11.15, 20.3], [7.68, 5.99, 20.3], [7.68, 1.44, 20.3], [5.76, 3.72, 21.4], [5.76, 8.88, 21.4], [5.76, 13.42, 21.4], [7.68, 0.0, 22.51], [7.68, 7.43, 22.51], [5.76, 11.15, 23.62], [5.76, 5.99, 23.62], [5.76, 1.44, 23.62], [3.84, 3.72, 24.73], [3.84, 8.88, 24.73], [3.84, 13.42, 24.73], [5.81, -0.01, 25.8], [5.74, 7.47, 25.81], [0.02, 11.18, 26.96], [7.67, 6.1, 27.04], [7.66, 1.36, 26.98], [5.77, 3.62, 27.5], [5.75, 9.08, 28.03], [5.87, 13.36, 28.25], [3.85, 14.66, 28.84], [3.81, 7.6, 29.04], [5.53, 6.83, 30.65], [3.87, 0.2, 31.26], [4.04, 2.89, 30.03], [4.75, 2.67, 57.96], [6.44, 4.24, 57.8], [2.71, 3.7, 57.9], [1.2, 14.08, 55.63], [5.02, 1.46, 55.81], [4.48, 5.7, 55.64], [0.73, 2.42, 55.57], [2.68, 3.85, 53.4], [6.49, 4.36, 53.43], [1.02, 13.5, 53.08], [4.87, 2.22, 52.98], [7.08, 0.7, 52.59], [3.24, 0.16, 52.59], [0.9, 5.49, 50.32], [4.76, 2.81, 50.31], [5.15, 13.51, 50.31], [1.29, 2.21, 50.32], [3.24, 0.15, 48.04], [7.08, 0.7, 48.03], [4.87, 2.29, 47.64], [1.03, 13.44, 47.64], [6.51, 4.42, 47.23], [2.67, 3.87, 47.24], [1.16, 13.96, 44.96], [4.98, 1.77, 44.96], [4.59, 5.94, 44.97], [0.77, 2.37, 44.96], [2.67, 3.88, 42.68], [6.5, 4.43, 42.7], [1.03, 13.44, 42.29], [4.88, 2.29, 42.29], [7.08, 0.7, 41.89], [3.24, 0.16, 41.88], [0.9, 5.49, 39.61], [4.76, 2.81, 39.61], [5.15, 13.51, 39.61], [1.29, 2.21, 39.61], [3.24, 0.15, 37.34], [7.08, 0.7, 37.33], [4.96, 2.31, 37.01], [1.09, 13.48, 36.98], [6.81, 4.19, 36.59], [2.93, 3.96, 36.54], [1.26, 13.7, 34.09], [5.09, 1.75, 33.85], [5.04, 6.18, 35.01], [1.18, 2.47, 34.15], [3.6, 5.2, 32.45], [7.18, 4.2, 31.04], [5.16, 3.41, 32.02], [4.75, 10.11, 57.96], [6.44, 11.67, 57.8], [2.71, 11.13, 57.9], [1.2, 6.65, 55.63], [5.02, 8.9, 55.81], [4.48, 13.13, 55.64], [0.73, 9.85, 55.57], [2.68, 11.28, 53.4], [6.49, 11.79, 53.43], [1.02, 6.06, 53.08], [4.87, 9.65, 52.98], [7.08, 8.13, 52.59], [3.24, 7.59, 52.59], [0.9, 12.92, 50.32], [4.76, 10.25, 50.31], [5.15, 6.07, 50.31], [1.29, 9.64, 50.32], [3.24, 7.59, 48.04], [7.08, 8.13, 48.03], [4.87, 9.72, 47.64], [1.03, 6.0, 47.64], [6.51, 11.86, 47.23], [2.67, 11.31, 47.24], [1.16, 6.53, 44.96], [4.98, 9.2, 44.96], [4.59, 13.37, 44.97], [0.77, 9.81, 44.96], [2.67, 11.31, 42.68], [6.5, 11.86, 42.7], [1.03, 6.0, 42.29], [4.88, 9.73, 42.29], [7.08, 8.13, 41.89], [3.24, 7.59, 41.88], [0.9, 12.92, 39.61], [4.76, 10.25, 39.61], [5.15, 6.07, 39.61], [1.29, 9.64, 39.61], [3.24, 7.59, 37.34], [7.08, 8.13, 37.33], [4.92, 9.76, 37.08], [1.08, 5.96, 36.92], [6.72, 11.73, 36.59], [2.88, 11.37, 36.67], [0.67, 6.62, 34.25], [4.89, 9.38, 33.98], [4.81, 13.39, 34.73], [0.95, 9.75, 34.7], [1.75, 9.99, 31.44], [5.2, 12.27, 31.45], [4.06, 10.21, 31.87]], "largest_force_eV_per_A": 0.037}, "notes_on_the_results": {"warnings": ["The slab of TlInS₂ carries a field, by which its levels are put 0.16 eV lower at the interface than in its middle. The values are less sure for that.", "Ba₃GeO's bare levels, and so the dipole, are those of its partly filled plane, and may be far from a real surface's. So may the line-up, where the crystals hardly bond.", "In r²SCAN's narrower gaps the two crystals' bands overlap, so charge that passes between them may make the offsets too small.", "The joined cell has rearranged, moving an atom of S in TlInS₂ by 4.0 Å and an atom of Ba in Ba₃GeO by 1.7 Å, and another search could end elsewhere.", "The crystals have begun to react or mix, and the values include that. These atoms have lost at least half of their shortest bonds to their own crystal, and are bonded to the other: 2 S of TlInS₂ (from In to Ba), 1 Tl of TlInS₂ (from S to Ge) and 1 Tl of TlInS₂ (from S to O)."]}, "run_times": ["structure search with the learned potential PET-MAD and D3 (212 atoms): 503 s on 16 vCPUs (AMD EPYC).", "r²SCAN+rVV10 potentials and edges of a bulk crystal in our DFT code, 2 runs (8 to 20 atoms): 5 to 20 s each on 16 vCPUs (AMD EPYC, Intel Xeon).", "HSE06 band edges of a bulk crystal in our DFT code (8 atoms): 12 s on 16 vCPUs (AMD EPYC).", "HSE06 band edges of a bulk crystal in our DFT code (20 atoms): 7 s on 60 vCPUs (AMD EPYC).", "r²SCAN+rVV10 relaxation of a slab in our DFT code, 5 runs (100 to 212 atoms): 207 to 1,183 s each on 16 vCPUs (AMD EPYC, Intel Xeon).", "r²SCAN+rVV10 single point of a slab in our DFT code, 2 runs (212 atoms): 448 to 778 s each on 60 vCPUs (Intel Xeon).", "r²SCAN+rVV10 single point of a slab in our DFT code, 2 runs (112 atoms): 107 to 172 s each on 16 vCPUs (AMD EPYC, Intel Xeon).", "r²SCAN+rVV10 single point of a slab in our DFT code (100 atoms): 931 s on 16 vCPUs (Intel Xeon)."]}